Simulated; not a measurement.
{"formula": "Y6SeO12", "space_group": "R-3", "property": "lattice thermal conductivity", "of": {"temperature_K": 300}, "method": {"name": "the phonons' Boltzmann equation with three-phonon, four-phonon and isotope scattering, and wave-like tunnelling between branches, on forces from r²SCAN", "program": "The DFT code, phono3py 4.13 and FourPhonon 1.3, with our own scripts for the force constants", "known_error": "In our test of r²SCAN near 300 K on 44 crystals that are bonded in three dimensions, it lay typically 13% above single crystals' measured values and 50% above polycrystals', and one in ten was off by a factor of 2."}, "notes": ["The crystal is taken as perfectly ordered, and any mixing of its elements on one kind of site, as in a solid solution, would usually lower the conductivity, and greatly if their masses differ widely.", "The conductivity is a mean over directions, for the perfect lattice as it is at 0 K, whether or not that survives to this temperature.", "The force constants were fitted to the forces in 74 randomly displaced supercells, with Born charges found by perturbation theory with r²SCAN.", "The strongest bonds set the cubic forces' share, which says little of a loosely held atom.", "The carriers' medians are weighted by the heat that each mode carries, and that of the free path needn't be the product of the other two. These medians follow whichever modes still carry the heat, so more scattering can raise them.", "Branches are counted from the lowest at each wavevector.", "The phonons' mesh has 375 wavevectors, and a listed mode's share of the heat is that of all its equivalent wavevectors together. The modes nearest Γ also stand for the longer waves that the mesh misses, so their shares, and those of the lowest frequencies, depend on the mesh.", "Tunnelling between branches is in the conductivity, and is left out of the shares of the heat and of the medians.", "An element's sites are numbered in the order in which the structure lists them.", "Wavevectors q are in the reciprocal axes of the conventional cell.", "The remaining notes are on the crystal's structure and ground state.", "The gap in r²SCAN is typically 20 to 30% too narrow, by our tests."], "structure": {"cell": {"a": 9.664, "c": 9.29}, "sites": [["Y", "18f", 0.045, 0.2554, 0.6456], ["Se", "3a", 0, 0, 0], ["O", "18f", 0.0337, 0.2266, 0.4033], ["O", "18f", 0.0436, 0.1772, 0.8925]], "relaxed_in": "r²SCAN", "starting_structure": "a guess, made by putting other elements into another crystal's structure, and relaxing or resizing it with learned potentials"}, "values": {"conductivity_W_per_m_K": 5.8, "conductivity_by_axis_W_per_m_K": {"a": 5.3, "b": 5.3, "c": 6.8}, "isotopically_pure_conductivity_W_per_m_K": 5.8, "conductivity_in_100_nm_grains_W_per_m_K": 3.8, "conductivity_by_axis_within_one_100_nm_grain_W_per_m_K": {"a": 3.6, "b": 3.6, "c": 4.3}, "frequency_below_which_heat_is_carried_in_100_nm_grains_cm-1": {"50%": 84, "90%": 202}, "percent_of_heat_by_the_lowest_three_branches_in_100_nm_grains": 69, "lattice_thermal_diffusivity_mm2_per_s": 2.4, "isochoric_heat_capacity_MJ_per_m3_K": 2.45, "heat_carriers": {"median_free_path_nm": 43, "median_speed_km_per_s": 3.5, "median_lifetime_ps": 12, "percent_of_heat_capacity_that_carries_half_the_heat": 0.56}, "frequency_below_which_heat_is_carried_cm-1": {"50%": 72, "90%": 163}, "percent_of_heat_by_frequency_cm-1": {"0 to 50": 29, "50 to 75": 29, "75 to 100": 15, "100 to 125": 9, "125 to 150": 4, "150 to 175": 4, "175 to 200": 2, "200 to 225": 1, "225 to 250": 1, "over 250": 5}, "percent_of_heat_by_branch": {"1": 22, "2": 33, "3": 24, "4": 2, "5": 1, "6": 1, "7 to 57": 16}, "modes_that_carry_the_most_heat": [{"branch": 2, "at": "q = (1/5, 0, 0)", "equivalent_wavevectors": 6, "frequency_cm-1": 31, "speed_km_per_s": 3.8, "lifetime_ps": 68, "percent_of_heat": 8.7}, {"branch": 3, "at": "q = (1/5, 0, 0)", "equivalent_wavevectors": 6, "frequency_cm-1": 54, "speed_km_per_s": 6.5, "lifetime_ps": 14, "percent_of_heat": 5.2}, {"branch": 3, "at": "q = (0, 1/5, 1/5)", "equivalent_wavevectors": 6, "frequency_cm-1": 74, "speed_km_per_s": 6.6, "lifetime_ps": 15, "percent_of_heat": 4.8}, {"branch": 3, "at": "q = (1/5, 0, 1/5)", "equivalent_wavevectors": 6, "frequency_cm-1": 72, "speed_km_per_s": 6.3, "lifetime_ps": 13, "percent_of_heat": 3.9}, {"branch": 2, "at": "q = (0, 0, 1/5)", "equivalent_wavevectors": 2, "frequency_cm-1": 28, "speed_km_per_s": 3.8, "lifetime_ps": 87, "percent_of_heat": 3.7}, {"branch": 1, "at": "q = (0, 0, 1/5)", "equivalent_wavevectors": 2, "frequency_cm-1": 28, "speed_km_per_s": 3.8, "lifetime_ps": 87, "percent_of_heat": 3.7}, {"branch": 1, "at": "q = (1/5, 0, 0)", "equivalent_wavevectors": 6, "frequency_cm-1": 28, "speed_km_per_s": 3.5, "lifetime_ps": 26, "percent_of_heat": 2.8}, {"branch": 3, "at": "q = (0, 0, 1/5)", "equivalent_wavevectors": 2, "frequency_cm-1": 49, "speed_km_per_s": 6.7, "lifetime_ps": 20, "percent_of_heat": 2.6}], "heat_capacity_weighted_anharmonic_linewidth_percent_of_frequency": 1.7, "cubic_forces_at_classical_thermal_displacements_percent_of_harmonic": 13, "four_phonon_percent_of_heat_carrying_phonons_scattering": 4, "tunnelling_percent_of_conductivity": 7}, "ground_state": {"method": "r²SCAN", "program": "dft", "energy_above_hull_meV_per_atom": 8, "magnetic_order": "none"}, "notes_on_the_results": {"notes": ["The conductivity would be 4% higher without four-phonon scattering, and unchanged in the relaxation-time approximation.", "Our own correction for the longest sound waves, which phono3py's mesh samples poorly, gives 16% of the conductivity.", "The grains' walls are taken to scatter every phonon. The conductivity in grains includes 0.41 W/(m K) of tunnelling, which was calculated again with the walls' scattering added to the modes' widths. The values by axis within one grain include tunnelling.", "Tunnelling isn't calculated again for the mean values without four-phonon scattering and with one isotope of each element, but is held at 0.41 W/(m K).", "By the fitted force constants, the lowest optical mode at Γ is 116 cm⁻¹, moving the atoms mostly perpendicular to c, with 92% of its kinetic energy on Y; and the lowest mode of the waves that double the cell, at q = (0, 1/2, 1), is 88 cm⁻¹, moving the atoms mostly perpendicular to c, with 83% of its kinetic energy on Y and 17% on O (10% on O1). A mode can be low because its atoms are heavy, so these shares needn't show which atom is held most loosely.", "A separate calculation of its harmonic spectrum, by frozen waves, found no imaginary mode at its own wavevectors."]}, "run_times": {"this_property": ["Drawing of randomly displaced supercells: 2 s on 4 vCPUs (Intel Xeon).", "r²SCAN single point, 66 runs: from 5 s (57 atoms, 2×2×2 k-mesh) to 25 s (95 atoms, 9 k-points) on 16 vCPUs (AMD EPYC), summing to 12 min.", "r²SCAN single point, 12 runs: from 16 s (57 atoms, 4 k-points) to 19 s (76 atoms, 2 k-points) on 4 vCPUs (AMD EPYC), summing to 3.4 min.", "r²SCAN DFPT permittivity and Born charges with their ground state (19 atoms, 81 k-points, further k-points of its own for the field's response): 16 s on 16 vCPUs (AMD EPYC).", "phono3py and FourPhonon, phonon Boltzmann transport with three-phonon scattering and randomly sampled four-phonon processes, after a fit of force constants to given forces (19 atoms, 375 three-phonon q-points): 8.7 min on 16 vCPUs (Intel Xeon).", "Together these used 5.9 vCPU-hours."]}}